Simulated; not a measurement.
{"series": "Selective deposition: Hf(NMe₂)₄ [tetrakis(dimethylamido)hafnium] on a layer of benzotriazole on each surface", "what_changes": "the surface", "about": "These values are gathered from the members' own records, and the series may have further members that aren't given here. A pair of members is compared in the methods that have both. The methods disagree on it if two put it in opposite orders, each by more than any stated margin, and it's otherwise too close to tell if one is within that margin. Signs are counted likewise. A percentage is null where the mean size is within the margin. Agreement between methods doesn't show that they're right.", "quantities": [{"quantity": "the whole precursor's adsorption energy on the full layer, in eV", "methods_and_checks": ["Plane-wave PAW DFT on slabs in the DFT code. Learned potentials proposed the structures, r²SCAN+rVV10 converged them, and any other method is a single point on those. Energies have no zero-point terms. Each member has the fastest of its searched reactions, by transition-state theory at 250 °C and 10 Pa, so the sort can change along the series. A product can fall back until its by-product leaves, or until a further step uses it up, which is assumed to take a second. An H atom that splits off an arriving molecule on a metal is assumed not to return. The layer is one packing in a small periodic cell, on an ideal slab, and a missing molecule repeats in every cell. A real layer has a range of gaps, and boundaries and dirt, and can spread aside to make room. A co-reactant can also change it, as by hydrolysing a silane's remaining ligands. So these numbers don't say whether a real film grows. No barrier in a layer has been checked against a measurement. Forty cases on layers were searched again, from another seed and with twice the effort. In r²SCAN+rVV10, 76 bound states moved by 0.06 eV on average (5% of the binding), and three were lower by 0.2 to 0.9 eV. 126 reactions' tops moved by 0.15 eV (13% of their mean distance from the gas's level): 12 were lower by 0.2 to 1.3 eV, and 14 higher by 0.2 to 1.0. So the fastest rate at 250 °C moved over a hundredfold on 17 of 75 faces. Both searches share their potentials and their rules for sites, and can miss the same path. These are calculated steps on ideal slabs, and no forecast of whether or where a film grows, even where the methods agree. A rule that we built on such steps called 22 of 50 published cases of selective deposition rightly (44%), where always saying “no selectivity” gets 25."], "members": [{"member": "amorphous HfO₂ with 6.7 OH per nm²", "r²SCAN+rVV10": -0.86, "rev-vdW-DF2": -0.72, "optB88-vdW": -1.09, "HSE06-D3(BJ)": -0.85, "ωB97M-V": -0.99}, {"member": "amorphous Si₃N₄ with 4.3 NH₂ and 4.3 NH per nm²", "r²SCAN+rVV10": -0.73, "rev-vdW-DF2": -0.61, "optB88-vdW": -0.95, "HSE06-D3(BJ)": -0.75, "ωB97M-V": -0.85}, {"member": "bare Ru(0001)", "r²SCAN+rVV10": -1.4, "rev-vdW-DF2": -0.97, "optB88-vdW": -1.3}, {"member": "bare W(110)", "r²SCAN+rVV10": -1.12, "rev-vdW-DF2": -0.94, "optB88-vdW": -1.25}]}, {"quantity": "the energy of the fastest reaction's top on the full layer, from the reactants, in eV", "methods_and_checks": ["Plane-wave PAW DFT on slabs in the DFT code. Learned potentials proposed the structures, r²SCAN+rVV10 converged them, and any other method is a single point on those. Energies have no zero-point terms. Each member has the fastest of its searched reactions, by transition-state theory at 250 °C and 10 Pa, so the sort can change along the series. A product can fall back until its by-product leaves, or until a further step uses it up, which is assumed to take a second. An H atom that splits off an arriving molecule on a metal is assumed not to return. The layer is one packing in a small periodic cell, on an ideal slab, and a missing molecule repeats in every cell. A real layer has a range of gaps, and boundaries and dirt, and can spread aside to make room. A co-reactant can also change it, as by hydrolysing a silane's remaining ligands. So these numbers don't say whether a real film grows. No barrier in a layer has been checked against a measurement. Forty cases on layers were searched again, from another seed and with twice the effort. In r²SCAN+rVV10, 76 bound states moved by 0.06 eV on average (5% of the binding), and three were lower by 0.2 to 0.9 eV. 126 reactions' tops moved by 0.15 eV (13% of their mean distance from the gas's level): 12 were lower by 0.2 to 1.3 eV, and 14 higher by 0.2 to 1.0. So the fastest rate at 250 °C moved over a hundredfold on 17 of 75 faces. Both searches share their potentials and their rules for sites, and can miss the same path. These are calculated steps on ideal slabs, and no forecast of whether or where a film grows, even where the methods agree. A rule that we built on such steps called 22 of 50 published cases of selective deposition rightly (44%), where always saying “no selectivity” gets 25."], "members": [{"member": "amorphous HfO₂ with 6.7 OH per nm²", "note": "[C₆H₄N₃]* + Hf(NMe₂)₄ → NMe₂* + [C₆H₄N₃]Hf(NMe₂)₃*, where the inhibitor's group is in square brackets. Its top is a constrained structure, and no saddle. Its product has no bond to the surface, and may desorb. Somewhere on its path other bonds changed too, or an inhibitor was pushed up.", "r²SCAN+rVV10": 1.51, "rev-vdW-DF2": 1.69, "optB88-vdW": 1.23, "HSE06-D3(BJ)": 1.67, "ωB97M-V": 1.41}, {"member": "amorphous Si₃N₄ with 4.3 NH₂ and 4.3 NH per nm²", "note": "[C₆H₄N₃]* + Hf(NMe₂)₄ → NMe₂* + [C₆H₄N₃]Hf(NMe₂)₃, where the inhibitor's group is in square brackets. Its top is a constrained structure, and no saddle.", "r²SCAN+rVV10": 2.46, "rev-vdW-DF2": 2.73, "optB88-vdW": 2.24, "HSE06-D3(BJ)": 2.77, "ωB97M-V": 2.12}, {"member": "bare Ru(0001)", "note": "Hf(NMe₂)₄ → C₈H₂₃HfN₄* + H*, by C–H scission.", "rev-vdW-DF2": -0.31, "optB88-vdW": -0.53}, {"member": "bare W(110)", "note": "[C₆H₄N₃]H* + Hf(NMe₂)₄ → [C₆H₄N₃]Hf(NMe₂)₃* + HNMe₂, where the inhibitor's group is in square brackets.", "r²SCAN+rVV10": -0.82, "rev-vdW-DF2": -0.59, "optB88-vdW": -0.83}]}, {"quantity": "the whole precursor's adsorption energy on the layer with one molecule missing, in eV", "methods_and_checks": ["Plane-wave PAW DFT on slabs in the DFT code. Learned potentials proposed the structures, r²SCAN+rVV10 converged them, and any other method is a single point on those. Energies have no zero-point terms. Each member has the fastest of its searched reactions, by transition-state theory at 250 °C and 10 Pa, so the sort can change along the series. A product can fall back until its by-product leaves, or until a further step uses it up, which is assumed to take a second. An H atom that splits off an arriving molecule on a metal is assumed not to return. The layer is one packing in a small periodic cell, on an ideal slab, and a missing molecule repeats in every cell. A real layer has a range of gaps, and boundaries and dirt, and can spread aside to make room. A co-reactant can also change it, as by hydrolysing a silane's remaining ligands. So these numbers don't say whether a real film grows. No barrier in a layer has been checked against a measurement. Forty cases on layers were searched again, from another seed and with twice the effort. In r²SCAN+rVV10, 76 bound states moved by 0.06 eV on average (5% of the binding), and three were lower by 0.2 to 0.9 eV. 126 reactions' tops moved by 0.15 eV (13% of their mean distance from the gas's level): 12 were lower by 0.2 to 1.3 eV, and 14 higher by 0.2 to 1.0. So the fastest rate at 250 °C moved over a hundredfold on 17 of 75 faces. Both searches share their potentials and their rules for sites, and can miss the same path. These are calculated steps on ideal slabs, and no forecast of whether or where a film grows, even where the methods agree. A rule that we built on such steps called 22 of 50 published cases of selective deposition rightly (44%), where always saying “no selectivity” gets 25."], "members": [{"member": "amorphous HfO₂ with 6.7 OH per nm²", "r²SCAN+rVV10": -0.79, "rev-vdW-DF2": -0.69, "optB88-vdW": -1.05, "HSE06-D3(BJ)": -0.86, "ωB97M-V": -0.91}, {"member": "amorphous Si₃N₄ with 4.3 NH₂ and 4.3 NH per nm²", "r²SCAN+rVV10": -1.05, "rev-vdW-DF2": -0.89, "optB88-vdW": -1.38, "HSE06-D3(BJ)": -1.1, "ωB97M-V": -1.25}, {"member": "bare Ru(0001)", "r²SCAN+rVV10": -2.61, "rev-vdW-DF2": -1.96, "optB88-vdW": -2.08}, {"member": "bare W(110)", "r²SCAN+rVV10": -2.44, "rev-vdW-DF2": -1.83, "optB88-vdW": -1.83}]}, {"quantity": "the energy of the fastest reaction's top on the layer with one molecule missing, from the reactants, in eV", "methods_and_checks": ["Plane-wave PAW DFT on slabs in the DFT code. Learned potentials proposed the structures, r²SCAN+rVV10 converged them, and any other method is a single point on those. Energies have no zero-point terms. Each member has the fastest of its searched reactions, by transition-state theory at 250 °C and 10 Pa, so the sort can change along the series. A product can fall back until its by-product leaves, or until a further step uses it up, which is assumed to take a second. An H atom that splits off an arriving molecule on a metal is assumed not to return. The layer is one packing in a small periodic cell, on an ideal slab, and a missing molecule repeats in every cell. A real layer has a range of gaps, and boundaries and dirt, and can spread aside to make room. A co-reactant can also change it, as by hydrolysing a silane's remaining ligands. So these numbers don't say whether a real film grows. No barrier in a layer has been checked against a measurement. Forty cases on layers were searched again, from another seed and with twice the effort. In r²SCAN+rVV10, 76 bound states moved by 0.06 eV on average (5% of the binding), and three were lower by 0.2 to 0.9 eV. 126 reactions' tops moved by 0.15 eV (13% of their mean distance from the gas's level): 12 were lower by 0.2 to 1.3 eV, and 14 higher by 0.2 to 1.0. So the fastest rate at 250 °C moved over a hundredfold on 17 of 75 faces. Both searches share their potentials and their rules for sites, and can miss the same path. These are calculated steps on ideal slabs, and no forecast of whether or where a film grows, even where the methods agree. A rule that we built on such steps called 22 of 50 published cases of selective deposition rightly (44%), where always saying “no selectivity” gets 25."], "members": [{"member": "amorphous HfO₂ with 6.7 OH per nm²", "note": "Hf(NMe₂)₄ → HfC₈H₂₄N₄(H)*, with what it took from the face in brackets. Somewhere on its path other bonds changed too, or an inhibitor was pushed up.", "r²SCAN+rVV10": 0.22, "rev-vdW-DF2": 0.56, "optB88-vdW": 0.0, "HSE06-D3(BJ)": 0.32, "ωB97M-V": -0.08}, {"member": "amorphous Si₃N₄ with 4.3 NH₂ and 4.3 NH per nm²", "note": "N–H* + Hf(NMe₂)₄ → N–Hf(NMe₂)₃* + HNMe₂.", "r²SCAN+rVV10": 0.46, "rev-vdW-DF2": 0.86, "optB88-vdW": 0.32, "HSE06-D3(BJ)": 0.55, "ωB97M-V": 0.21}, {"member": "bare Ru(0001)", "note": "Hf(NMe₂)₄ → C₈H₂₃HfN₄* + H*, by C–H scission.", "r²SCAN+rVV10": -2.22, "rev-vdW-DF2": -1.61, "optB88-vdW": -1.62}, {"member": "bare W(110)", "note": "Hf(NMe₂)₄ → C₈H₂₃HfN₄* + H*, by C–H scission.", "r²SCAN+rVV10": -1.99, "rev-vdW-DF2": -1.4, "optB88-vdW": -1.28}]}]}